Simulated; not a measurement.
{"formula": "Y2Si9B36C", "space_group": "Cm", "property": "band gap", "method": {"name": "HSE06, without phonons or spin–orbit coupling, but for the values that name the coupling", "program": "dft", "known_error": "In our tests on 150 semiconductors to which it gave 1 to 4 eV, HSE06 missed the measured gap by 0.3 eV on average, and was up to about 1 eV too narrow in ionic ones."}, "notes": ["Coordinates of k are in the reciprocal axes of the conventional cell."], "values": {"band_gap_eV": 1.86, "gap_type": "indirect", "valence_top_at": "zone-boundary point k = (0, 0, 0.5)", "conduction_bottom_at": "Γ", "least_direct_gap_eV": 2.09, "least_direct_gap_at": "Γ", "band_gap_with_spin_orbit_eV": 1.86}, "structure": {"cell": {"a": 12.477, "b": 10.099, "c": 7.993, "beta": 105.43}, "sites": [["Y", "4b", 0.0007, 0.2492, -0.0008], ["Si", "2a", 0.0134, 0, 0.8352], ["Si", "2a", 0.1779, 0, 0.0724], ["Si", "2a", 0.3191, 0, 0.9275], ["Si", "2a", 0.4868, 0, 0.1583], ["Si", "2a", 0.7955, 0, 0.4554], ["Si", "4b", 0.2121, 0.1946, 0.2446], ["Si", "4b", 0.2899, 0.1934, 0.7529], ["B", "2a", 0.6249, 0, 0.0536], ["B", "2a", 0.7328, 0, 0.7726], ["B", "2a", 0.7562, 0, 0.203], ["B", "2a", 0.872, 0, 0.9332], ["B", "4b", 0.0151, 0.1571, 0.6743], ["B", "4b", 0.0385, 0.0866, 0.4789], ["B", "4b", 0.0541, 0.3251, 0.6985], ["B", "4b", 0.0931, 0.2209, 0.376], ["B", "4b", 0.1035, 0.3709, 0.5159], ["B", "4b", 0.1328, 0.2069, 0.6053], ["B", "4b", 0.1397, 0.41, 0.8698], ["B", "4b", 0.215, 0.3552, 0.0794], ["B", "4b", 0.2833, 0.3567, 0.9081], ["B", "4b", 0.358, 0.4099, 0.1237], ["B", "4b", 0.3708, 0.1996, 0.3929], ["B", "4b", 0.4021, 0.3546, 0.4929], ["B", "4b", 0.4108, 0.214, 0.6248], ["B", "4b", 0.4472, 0.3216, 0.3019], ["B", "4b", 0.4631, 0.0837, 0.5218], ["B", "4b", 0.4901, 0.1515, 0.3272], ["C", "2a", 0.6836, 0, 0.564]], "relaxed_in": "r²SCAN", "starting_structure": "a guess, made by putting other elements into another crystal's structure, and relaxing or resizing it with learned potentials"}, "ground_state": {"method": "r²SCAN", "program": "dft", "energy_above_hull_meV_per_atom": 0, "band_gap_eV": 1.33, "magnetic_order": "none"}, "notes_on_the_results": {"notes": ["Spin–orbit coupling doesn't change the gap in r²SCAN on this structure, and so is taken not to change HSE06's."]}, "run_times": {"this_property": ["HSE06 single point with band energies (48 atoms, 36 k-points, bands at 5 k-points): 69 s on 32 vCPUs (AMD EPYC).", "r²SCAN+SOC single point with band energies (48 atoms, 24 k-points, with a search for the band edges over many further k-points): 2.1 min on 16 vCPUs (AMD EPYC).", "Together these used 71 vCPU-minutes.", "Of these, the runs added for a study of the band edges with spin–orbit coupling (methods run: r²SCAN+SOC) used 34 vCPU-minutes.", "A calculation may also rest on runs that weren't added for it."]}}